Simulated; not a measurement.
{"formula": "Zn3MnCr8Te16", "space_group": "R3m", "property": "Bader charges", "method": {"name": "r²SCAN+rVV10, with Bader's analysis of the density", "program": "our DFT code", "known_error": "In our tests on over 100 crystals, our DFT code's and VASP's mean charges of an element differed by 0.01 e in the median, and by about 0.3 e at most, in perchlorates, where our DFT code's match a calculation with all the electrons."}, "notes": ["Sites are numbered by element in the order of the structure's list, and are given only where an element's atoms differ by 0.05 e or more.", "A Bader charge is not an oxidation state: in a salt it's usually smaller, and in an alloy it also counts how the atoms share the space.", "Our own script averages the atoms' charges, and gives any maximum of the density on a bond between two like atoms of a non-metal or metalloid to those atoms.", "Electrons between the atoms, as in an electride, count as an atom's unless the density has a maximum there.", "The values leave out spin–orbit coupling.", "The remaining notes are on the crystal's structure and ground state.", "r²SCAN+rVV10 can give a metal moments that are too large, or that the real one lacks, and can choose the wrong order."], "caution": "The crystal's structure or ground state is in some doubt; see the notes after the results.", "structure": {"cell": {"a": 8.042, "c": 39.405}, "sites": [["Zn", "3a", 0, 0, 0], ["Zn", "3a", 0, 0, 0.1249], ["Zn", "3a", 0, 0, 0.5001], ["Mn", "3a", 0, 0, 0.6252], ["Cr", "3a", 0, 0, 0.3126], ["Cr", "3a", 0, 0, 0.8125], ["Cr", "9b", 0.1663, 0.8337, 0.3963], ["Cr", "9b", 0.1668, 0.8332, 0.8954], ["Te", "3a", 0, 0, 0.1919], ["Te", "3a", 0, 0, 0.4332], ["Te", "3a", 0, 0, 0.6929], ["Te", "3a", 0, 0, 0.9327], ["Te", "9b", 0.1532, 0.8468, 0.269], ["Te", "9b", 0.1544, 0.8456, 0.7695], ["Te", "9b", 0.1789, 0.8211, 0.0226], ["Te", "9b", 0.1789, 0.8211, 0.5222]], "relaxed_in": "r²SCAN+rVV10", "starting_structure": "a guess, made by putting other elements into another crystal's structure, and relaxing or resizing it with learned potentials"}, "values": {"mean_charges_e": {"Zn": 0.59, "Mn": 0.94, "Cr": 1.04, "Te": -0.69}, "charges_of_unlike_sites_e": {"Te1": -0.67, "Te2": -0.68, "Te3": -0.74, "Te4": -0.68, "Te5": -0.74, "Te6": -0.67, "Te7": -0.68, "Te8": -0.68}, "mean_basin_volumes_Å3": {"Zn": 17.3, "Mn": 16.9, "Cr": 12.2, "Te": 35.6}}, "ground_state": {"method": "r²SCAN+rVV10", "program": "our DFT code", "energy_above_hull_meV_per_atom": 0, "magnetic_order": "ferromagnetic", "kind_of_order_is_decided_in_this_method": false}, "notes_on_the_results": {"notes": ["The remaining notes are on the crystal's structure and ground state.", "The magnetic order is undecided, since the lowest states are too close to rank with confidence.", "The gap depends on the order: in r²SCAN+rVV10 and on the same k-points, another state, with opposed spins and no net moment, has a gap of 0.33 eV.", "The Mn ions lie on a symmetry axis and, by a rough count from the net moment, may have their d level partly filled, and no run started from a Jahn–Teller distortion that alternates from ion to ion. So r²SCAN+rVV10 could have missed a gap that needs such a distortion, or an order of the orbitals or charges.", "The ground state's bands, in r²SCAN+rVV10, touch or overlap only slightly, and that functional can close a real gap.", "Spin–orbit coupling takes the ground state's density of states at the Fermi level from 0.03 to 0.12 per eV per atom."]}, "run_times": {"this_property": ["Our DFT code, r²SCAN+rVV10 single point with Bader charges (28 atoms, 196 k-points, spin-polarised): 6.0 min on 16 vCPUs (AMD EPYC)."]}}